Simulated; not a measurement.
{"formula": "Ta3PdCu", "space_group": "I4mm", "property": "orbital make-up of the electronic states", "method": {"name": "r²SCAN, with Löwdin's projections of the states", "program": "our DFT code", "known_error": "In our tests on 61 crystals, our DFT code and VASP agreed within 0.05 eV on a centre and 1 point on a share nine times in ten, but another choice of orbitals often changes a share by 10 to 60% of itself, and typically moves a centre by 0.1 eV, or by 0.3 for an early metal's d and 0.7 for a metal's p."}, "notes": ["Our DFT code projects the states on free atoms' orbitals, made orthogonal by Löwdin's method, and our own script averages over energy, so counts and shares are approximate.", "A shell's centre is the mean energy of the middle 80% of its filled states, over all its element's atoms, and its marks are the means around their 10% and 90% points. Its count includes its share of the bonds, so a formally empty shell has one too.", "Energies are from the Fermi level, and states are counted down to −12 eV, or −17 for Ta 5d. A shell may have gaps between its marks, so its centre is a mean and needn't be a level. Weight in a distant band can pull a mark far out, and the centre too.", "Densities of states are of both spins, and are converged to about 5%, except beside narrow peaks and in dips. Those at the Fermi level are averaged over about 0.1 eV, so beside a steep edge they take in its tail.", "The rest of the states lies in shells that aren't named, such as most elements' outer s, or in no orbital, as between the atoms. Most metals' empty p shells aren't projected on, so their neighbours' counts and shares take in part of that weight.", "These states are calculated without spin–orbit coupling, which would split Ta 5d."], "structure": {"cell": {"a": 3.279, "c": 14.979}, "sites": [["Ta", "2a", 0, 0, 0], ["Ta", "2a", 0, 0, 0.2163], ["Ta", "2a", 0, 0, 0.6062], ["Pd", "2a", 0, 0, 0.816], ["Cu", "2a", 0, 0, 0.4069]], "relaxed_in": "r²SCAN", "starting_structure": "a guess, made by putting other elements into another crystal's structure, and relaxing or resizing it with learned potentials"}, "values": {"filled_shells": {"Ta 5d": {"electrons_per_atom": 4.0, "centre_eV": -2.19, "lower_mark_eV": -4.7, "upper_mark_eV": -0.5}, "Pd 4d": {"electrons_per_atom": 9.2, "centre_eV": -3.75, "lower_mark_eV": -5.2, "upper_mark_eV": -1.8}, "Cu 3d": {"electrons_per_atom": 9.6, "centre_eV": -3.28, "lower_mark_eV": -4.5, "upper_mark_eV": -2.2}}, "states_at_the_fermi_level_per_eV_per_atom": 0.55, "mean_states_per_eV_per_atom_in_ranges_from_the_fermi_level": {"−1.5 to 0 eV": 0.85, "−0.3 to 0 eV": 0.71, "0 to 0.3 eV": 0.63, "0 to 1.5 eV": 0.5}, "shares_at_the_fermi_level_percent": {"Ta 5d": 70, "Pd 4d": 7, "Cu 3d": 4, "the rest": 20}, "states_at_the_fermi_level_per_eV_per_atom_of_its_element": {"Ta 5d": 0.64, "Pd 4d": 0.19, "Cu 3d": 0.1}}, "ground_state": {"method": "r²SCAN", "program": "our DFT code", "energy_above_hull_meV_per_atom": 0, "magnetic_order": "none"}, "notes_on_the_results": {"notes": ["Within 1.5 eV of the Fermi level the density of states, per eV and atom and averaged over about 0.1 eV, is highest (0.99) at −1.10 eV. Within 1.5 eV of the Fermi level it is lowest (0.26) at +0.95 eV."]}, "run_times": {"this_property": ["Our DFT code, r²SCAN single point with density of states (5 atoms, 11×11×11 k-mesh, 20×20×20 k-mesh for the density of states): 18 s on 16 vCPUs (AMD EPYC)."]}}